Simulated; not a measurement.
{"material": "P6₃/mmc Hf₃Al₃C₅(0001) on C2/c Ta₂O₅(100)", "family": "metals on semiconductors and insulators", "design": {"substrate": "Ta2O5", "film": "Hf3Al3C5", "fit": 1}, "method": "One abrupt interface between two stoichiometric slabs in vacuum, at 0 K, with the film strained to the substrate. Indices are on the axes of each space group's standard setting. Each crystal was relaxed beforehand in r²SCAN+rVV10 in VASP. The learned potential PET-MAD ranked its faces and endings, and with D3 chose the arrangement, and but for magnetic metals and some other magnets set the film's thinning and inner displacements and each slab's far face, which DFT holds as they are. r²SCAN+rVV10 in our DFT code (PAW, 480 eV, dipole correction) relaxed up to 6 Å on each side of the interface, and the same atoms of each slab alone, for up to three pairs of endings. The values are those of the pair with the highest work of separation less the cost of its two cuts, which is the potential's less what the bare slabs gain in DFT. Band edges are those of the unstrained bulk crystals in HSE06, plus any spin–orbit shift from r²SCAN in VASP, lined up by the atoms' potentials in each slab's middle, and followed to the interface along any field there.", "check_against_measurements": {"summary": "The barriers were compared with published measurements on 249 pairs, whatever face was measured and with a pair's two barriers related by its measured gap, and were 0.45 eV off for electrons and 0.53 for holes (root mean square), with the largest misses on wide gaps. Their differences between two substrates under one metal beat predicting none, though for electrons only narrowly without the gaps of over 5 eV, but those between two metals on one substrate didn't: they were 0.44 eV off against 0.38, though 70% of those measured at 0.2 eV or more had the right sign. The works were compared with those of 62 pairs, mostly from liquid drops on ceramics or glass and then raised by 28% (the median by which the solid metals' calculated surface energies exceed their liquids' measured surface tensions), and were 0.76 J/m² too high on average, most of all on nitrides, SiC and diamond, and their differences were worse than predicting none (1.04 against 0.54 J/m²). The dipole is unchecked. Where two metals' barriers were calculated to differ by 0.65 eV or more, the measured difference was typically a third of that, so a ranking of metals is the calculation's, and may not hold in real contacts. The 25 electron barriers that were calculated at 0.6 eV or less, with 1.5 eV or more for holes, were 0.5 eV too low on average. About a fifth of the library was added after this comparison: most of its magnets, ordered alloys and semimetals, every crystal of over 24 atoms, and those with Pr, Nd or a noble gas. Eleven electron barriers with those metals, seven of them Cr's, were then 0.77 eV off, or 0.43 without Cr on BN, which was 2.2 eV too low. Three more were stopped unfinished.", "properties": {"electron barrier": {"bar": "missed, with an error in a change of substrate of 0.63 eV, against a bar of 0.40 and 1.31 for predicting no change", "least_change_taken_as_resolved": "0.65 eV"}, "hole barrier": {"bar": "missed, with an error in a change of substrate of 0.80 eV, against a bar of 0.40 and 1.71 for predicting no change", "least_change_taken_as_resolved": "0.8 eV"}}, "failed": {"a barrier's change between two metals on one substrate": "an error of 0.44 eV, against a bar of 0.40 and 0.38 for predicting no change", "work of separation": "an error in a change of 1.04 J/m², against a bar of 0.45 and 0.54 for predicting no change"}}, "known_limit": "Against measurements of liquid metals on crystals with a gap, this method's works of separation did worse than predicting no change. They are those of ideal, clean faces, and can be many times the measured ones, above all on diamond, SiC and nitrides. Our DFT code often warns that a k-mesh, which is shifted off Γ, lacks the crystal's symmetry. For 107 bulk crystals with that warning, the HSE06 gaps were within 0.1 eV of VASP's. Its effect on the slabs is untested.", "warnings": ["This is the B form of Ta₂O₅, which is made under pressure, and not the form of usual films.", "Nothing tests how far the two crystals would react in time, or whether this interface could be grown. Other faces, endings or oxygen contents can give very different values."], "caution": "Some of these results are doubtful; see the notes after them.", "substrate": {"formula": "Ta2O5", "space_group": "C2/c", "lattice_lengths_A": [12.798, 4.838, 5.511], "face": "(100)", "cells_in_the_ending": 1, "outer_planes_before_relaxing": "O₂, Ta₂ at 0.8 Å, O₂ at 1.2 Å, O₂ at 2.5 Å", "on_the_relaxed_bare_face": "each element's outermost atom lies at a depth of 0.0 Å for O and 0.8 Å for Ta", "hse06_gap_eV": 4.69, "r2scan_rvv10_gap_without_spin_orbit_coupling_eV": 3.68, "spin_orbit_coupling_included": true, "bare_ionisation_energy_eV": 8.86, "bare_electron_affinity_eV": 4.18}, "film": {"formula": "Hf3Al3C5", "space_group": "P6_3/mmc", "lattice_lengths_A": [3.312, 3.312, 27.327], "face": "(0001)", "cells_in_the_ending": 1, "outer_planes_before_relaxing": "Al, C at 0.7 Å, Hf at 2.2 Å", "on_the_relaxed_bare_face": "each element's outermost atom lies at a depth of 0.0 Å for Al, 0.8 Å for C and 2.3 Å for Hf", "note": "The lattice lengths are the unstrained crystal's, and the bare levels the strained film's.", "bare_work_function_eV": 3.98}, "fit": "6 cells of Hf₃Al₃C₅(0001) on 2 of Ta₂O₅(100), with [1-100] along [001], in 53.3 Å² and 150 atoms; the film is strained by −2.6% and −3.9% in the plane and +1.9% along its normal", "values": {"electron_barrier_eV": 0.35, "hole_barrier_eV": 4.34, "work_of_separation_J_per_m2": 2.21, "shortest_distance_across_A": 1.81, "interface_dipole_eV": -0.54}, "standard_errors": {"electron_barrier_eV": 0.2, "hole_barrier_eV": 0.2, "interface_dipole_eV": 0.2}, "definitions": {"electron_barrier_eV": "The substrate's conduction edge less the Fermi level.", "hole_barrier_eV": "The Fermi level less the substrate's valence edge.", "work_of_separation_J_per_m2": "The energy to part the interface into two relaxed slabs, with the film still strained.", "shortest_distance_across_A": "The shortest distance between an atom of the substrate and one of the film.", "interface_dipole_eV": "How far joining raises the film's levels against the substrate's, from where a common vacuum level puts them.", "standard_errors": "Rough allowances for tied endings, a field in a slab, charge in r²SCAN's bands or a semimetal's gap on the k-mesh. They aren't statistical, and leave out the method's own error."}, "search": ["the learned potential PET-MAD, with D3's dispersion, relaxed 32 placings of 2 pairs of endings, and has a work of separation of 2.41 J/m² for this one", "Ta₂O₅ ends, before relaxing and in one cell of its face, in O₂, Ta₂ at 0.8 Å, O₂ at 1.2 Å, O₂ at 2.5 Å", "Hf₃Al₃C₅ ends, before relaxing and in one cell of its face, in Al, C at 0.7 Å, Hf at 2.2 Å"], "other_endings": ["in the same DFT with Hf₃Al₃C₅ ending in AlC, Al at 2.0 Å, C at 2.7 Å, which ranks 1.20 J/m² behind: electron barrier 0.27 eV, hole barrier 4.42 eV, dipole −0.61 eV and work of separation 1.03 J/m², with a bare work function of 3.83 eV for Hf₃Al₃C₅ and Al–O nearest across (its joined cell's furthest atom, of O, moved 0.89 Å; less sure, for charge in r²SCAN's own bands)"], "bonding": "shortest distance across 1.81 Å (Al–O, the film's atom first); contacts within 1.17 times their covalent radii and 0.7 Å of both atoms' shortest: Al–O 9.4 per nm² at 1.81–1.94 Å, Al–Ta 1.9 per nm² at 2.97 Å", "structure": {"cell_A": [[0.0, 5.511, 0.0], [-9.676, 0.0, 0.0], [0.0, 0.0, 44.8]], "symbols": "O O Ta Ta O O O O O O Ta Ta O O O O Ta Ta O O O O O O Ta Ta O O O O Ta Ta O O O O O O Ta Ta O O O O Ta Ta O O O O O O Ta Ta O O O O Ta Ta O O O O O O Ta Ta O O O O Ta Ta O O O O O O Ta Ta O O Al C Al C Hf C Hf C Hf C Al Al C Al C Hf C Hf C Hf C Al Al C Al C Hf C Hf C Hf C Al Al C Al C Hf C Hf C Hf C Al Al C Al C Hf C Hf C Hf C Al Al C Al C Hf C Hf C Hf C Al", "substrate_atoms": 84, "positions_from_the_learned_potential_A": [[-4.7, 5.14, 6.6], [-0.15, 2.39, 6.6], [-3.76, 3.65, 7.41], [-1.08, 0.89, 7.41], [-2.57, 2.12, 7.41], [-2.28, 4.88, 7.41], [-0.5, 0.99, 9.2], [-4.35, 3.74, 9.2], [-2.14, 2.86, 10.54], [-2.7, 0.11, 10.54], [-1.19, 1.34, 10.94], [-3.64, 4.09, 10.94], [-0.35, 5.05, 11.75], [-4.49, 2.29, 11.75], [-2.07, 1.22, 12.85], [-2.77, 3.98, 12.85], [-1.23, 4.94, 13.67], [-3.61, 2.19, 13.67], [-0.27, 3.41, 14.06], [-4.56, 0.66, 14.06], [-2.88, 2.55, 15.4], [-1.96, 5.3, 15.4], [-4.56, 4.44, 16.75], [-0.27, 1.68, 16.75], [-3.61, 2.91, 17.13], [-1.23, 0.15, 17.13], [-2.77, 1.12, 17.95], [-2.07, 3.88, 17.95], [-4.48, 2.79, 19.11], [-0.34, 0.06, 19.08], [-3.65, 0.98, 19.89], [-1.23, 3.73, 19.77], [-2.68, 4.96, 20.28], [-2.13, 2.22, 20.29], [-0.26, 4.16, 21.48], [-4.36, 1.22, 21.67], [-2.01, 0.51, 22.77], [-2.51, 3.25, 22.99], [-1.07, 4.45, 23.1], [-3.48, 1.65, 23.33], [-0.27, 2.93, 24.24], [-4.94, 0.27, 24.28], [-9.54, 5.14, 6.6], [-4.99, 2.39, 6.6], [-8.6, 3.65, 7.41], [-5.92, 0.89, 7.41], [-7.41, 2.12, 7.41], [-7.12, 4.88, 7.41], [-5.33, 0.99, 9.2], [-9.18, 3.74, 9.2], [-6.98, 2.86, 10.54], [-7.54, 0.11, 10.54], [-6.03, 1.34, 10.94], [-8.48, 4.09, 10.94], [-5.19, 5.05, 11.75], [-9.33, 2.29, 11.75], [-6.91, 1.22, 12.85], [-7.6, 3.98, 12.85], [-6.07, 4.94, 13.67], [-8.44, 2.19, 13.67], [-5.11, 3.41, 14.06], [-9.4, 0.66, 14.06], [-7.72, 2.55, 15.4], [-6.8, 5.3, 15.4], [-9.4, 4.44, 16.75], [-5.11, 1.68, 16.75], [-8.44, 2.91, 17.13], [-6.07, 0.15, 17.13], [-7.6, 1.12, 17.95], [-6.91, 3.88, 17.95], [-9.32, 2.79, 19.06], [-5.18, 0.04, 19.09], [-8.47, 0.99, 19.81], [-6.05, 3.75, 19.8], [-7.52, 5.01, 20.29], [-6.98, 2.24, 20.28], [-5.38, 4.06, 21.65], [-9.13, 1.53, 21.65], [-7.2, 0.32, 23.14], [-7.33, 3.14, 24.01], [-5.91, 4.39, 23.37], [-8.54, 1.63, 23.37], [-4.67, 3.02, 24.26], [-9.51, 0.18, 24.26], [-9.02, 4.09, 38.2], [-0.96, 4.99, 37.92], [-0.95, 5.0, 35.96], [-9.02, 4.08, 35.03], [-9.02, 0.41, 33.63], [-0.96, 5.01, 32.31], [-9.02, 4.09, 30.96], [-9.02, 0.41, 29.56], [-0.97, 5.02, 28.28], [-9.0, 4.06, 26.83], [-9.11, 0.33, 26.05], [-2.57, 4.09, 38.2], [-4.18, 4.99, 37.92], [-4.18, 5.0, 35.96], [-2.57, 4.08, 35.03], [-2.57, 0.41, 33.63], [-4.18, 5.01, 32.31], [-2.57, 4.09, 30.96], [-2.57, 0.42, 29.57], [-4.18, 5.04, 28.28], [-2.53, 4.11, 26.63], [-2.6, 0.55, 25.94], [-0.96, 1.33, 38.2], [-2.57, 2.24, 37.92], [-2.57, 2.25, 35.96], [-0.95, 1.33, 35.03], [-0.96, 3.16, 33.63], [-2.57, 2.25, 32.31], [-0.95, 1.33, 30.96], [-0.95, 3.17, 29.58], [-2.57, 2.25, 28.3], [-0.96, 1.32, 26.86], [-0.89, 3.09, 25.99], [-5.8, 4.09, 38.2], [-7.41, 4.99, 37.92], [-7.4, 5.0, 35.96], [-5.79, 4.08, 35.03], [-5.79, 0.41, 33.63], [-7.41, 5.01, 32.31], [-5.79, 4.1, 30.95], [-5.79, 0.42, 29.56], [-7.4, 5.01, 28.29], [-5.81, 4.12, 26.73], [-5.69, 0.47, 25.99], [-4.18, 1.33, 38.2], [-5.8, 2.24, 37.92], [-5.79, 2.25, 35.96], [-4.18, 1.33, 35.03], [-4.18, 3.16, 33.63], [-5.79, 2.25, 32.31], [-4.18, 1.34, 30.96], [-4.19, 3.18, 29.57], [-5.78, 2.28, 28.3], [-4.19, 1.38, 26.92], [-4.18, 3.17, 26.01], [-7.41, 1.33, 38.2], [-9.02, 2.24, 37.92], [-9.02, 2.25, 35.96], [-7.4, 1.33, 35.03], [-7.41, 3.16, 33.63], [-9.02, 2.25, 32.31], [-7.4, 1.34, 30.95], [-7.4, 3.18, 29.56], [-9.03, 2.26, 28.3], [-7.42, 1.31, 26.55], [-7.41, 3.2, 25.98]], "relaxed_positions_A": [[-4.7, 5.14, 6.6], [-0.15, 2.39, 6.6], [-3.76, 3.65, 7.41], [-1.08, 0.89, 7.41], [-2.57, 2.12, 7.41], [-2.28, 4.88, 7.41], [-0.5, 0.99, 9.2], [-4.35, 3.74, 9.2], [-2.14, 2.86, 10.54], [-2.7, 0.11, 10.54], [-1.19, 1.34, 10.94], [-3.64, 4.09, 10.94], [-0.35, 5.05, 11.75], [-4.49, 2.29, 11.75], [-2.07, 1.22, 12.85], [-2.77, 3.98, 12.85], [-1.23, 4.94, 13.67], [-3.61, 2.19, 13.67], [-0.27, 3.41, 14.06], [-4.56, 0.66, 14.06], [-2.88, 2.55, 15.4], [-1.96, 5.3, 15.4], [-4.56, 4.44, 16.75], [-0.27, 1.68, 16.75], [-3.61, 2.91, 17.13], [-1.23, 0.15, 17.13], [-2.77, 1.12, 17.95], [-2.07, 3.88, 17.95], [-4.48, 2.81, 19.07], [-0.34, 0.07, 19.05], [-3.67, 1.02, 19.91], [-1.21, 3.77, 19.81], [-2.67, 5.0, 20.27], [-2.15, 2.26, 20.29], [-0.26, 4.17, 21.49], [-4.38, 1.21, 21.67], [-2.1, 0.4, 22.88], [-2.44, 3.18, 22.98], [-1.02, 4.41, 23.15], [-3.48, 1.65, 23.35], [-0.25, 2.93, 24.31], [-4.89, 0.26, 24.32], [-9.54, 5.14, 6.6], [-4.99, 2.39, 6.6], [-8.6, 3.65, 7.41], [-5.92, 0.89, 7.41], [-7.41, 2.12, 7.41], [-7.12, 4.88, 7.41], [-5.33, 0.99, 9.2], [-9.18, 3.74, 9.2], [-6.98, 2.86, 10.54], [-7.54, 0.11, 10.54], [-6.03, 1.34, 10.94], [-8.48, 4.09, 10.94], [-5.19, 5.05, 11.75], [-9.33, 2.29, 11.75], [-6.91, 1.22, 12.85], [-7.6, 3.98, 12.85], [-6.07, 4.94, 13.67], [-8.44, 2.19, 13.67], [-5.11, 3.41, 14.06], [-9.4, 0.66, 14.06], [-7.72, 2.55, 15.4], [-6.8, 5.3, 15.4], [-9.4, 4.44, 16.75], [-5.11, 1.68, 16.75], [-8.44, 2.91, 17.13], [-6.07, 0.15, 17.13], [-7.6, 1.12, 17.95], [-6.91, 3.88, 17.95], [-9.33, 2.81, 19.03], [-5.18, 0.05, 19.06], [-8.5, 1.04, 19.86], [-6.04, 3.79, 19.84], [-7.51, 5.04, 20.26], [-7.0, 2.27, 20.27], [-5.38, 4.05, 21.66], [-9.13, 1.48, 21.68], [-7.14, 0.34, 23.12], [-7.31, 3.17, 24.06], [-5.89, 4.4, 23.4], [-8.49, 1.64, 23.42], [-4.64, 3.01, 24.28], [-9.5, 0.17, 24.28], [-9.02, 4.12, 38.22], [-0.96, 5.03, 37.94], [-0.95, 5.04, 35.98], [-9.02, 4.12, 35.05], [-9.02, 0.44, 33.65], [-0.95, 5.04, 32.33], [-9.02, 4.12, 30.98], [-9.01, 0.44, 29.59], [-0.96, 5.04, 28.31], [-9.0, 4.08, 26.87], [-9.11, 0.35, 26.07], [-2.57, 4.12, 38.22], [-4.18, 5.03, 37.94], [-4.18, 5.04, 35.98], [-2.57, 4.12, 35.05], [-2.57, 0.44, 33.65], [-4.18, 5.04, 32.33], [-2.57, 4.12, 30.97], [-2.57, 0.45, 29.59], [-4.18, 5.07, 28.3], [-2.53, 4.13, 26.63], [-2.6, 0.57, 25.97], [-0.96, 1.37, 38.22], [-2.57, 2.27, 37.94], [-2.57, 2.28, 35.98], [-0.95, 1.36, 35.05], [-0.95, 3.2, 33.65], [-2.57, 2.28, 32.33], [-0.96, 1.36, 30.98], [-0.94, 3.2, 29.6], [-2.56, 2.28, 28.34], [-0.96, 1.35, 26.9], [-0.88, 3.11, 26.03], [-5.79, 4.12, 38.22], [-7.41, 5.03, 37.94], [-7.4, 5.04, 35.98], [-5.79, 4.12, 35.05], [-5.79, 0.44, 33.65], [-7.4, 5.04, 32.33], [-5.79, 4.13, 30.98], [-5.8, 0.45, 29.58], [-7.41, 5.04, 28.31], [-5.8, 4.14, 26.76], [-5.68, 0.49, 26.01], [-4.18, 1.37, 38.22], [-5.79, 2.27, 37.94], [-5.79, 2.28, 35.98], [-4.18, 1.36, 35.05], [-4.18, 3.2, 33.65], [-5.79, 2.28, 32.33], [-4.18, 1.37, 30.99], [-4.19, 3.21, 29.59], [-5.77, 2.31, 28.33], [-4.18, 1.4, 26.94], [-4.18, 3.19, 26.03], [-7.41, 1.37, 38.22], [-9.02, 2.27, 37.94], [-9.02, 2.28, 35.98], [-7.4, 1.36, 35.05], [-7.4, 3.2, 33.65], [-9.02, 2.28, 32.33], [-7.41, 1.37, 30.97], [-7.4, 3.21, 29.58], [-9.03, 2.29, 28.33], [-7.43, 1.33, 26.54], [-7.41, 3.22, 26.0]], "largest_force_eV_per_A": 0.034}, "notes_on_the_results": {"warnings": ["The Fermi level has reached r²SCAN's own conduction band, whose carriers hold it back, so the barriers are less sure. The edges are read just behind the relaxed atoms.", "Hf₃Al₃C₅ has few states at its Fermi level, which its faces, strain or doping can therefore move, and it's calculated without spin–orbit coupling."]}, "run_times": ["structure search with the learned potential PET-MAD and D3 (150 atoms): 299 s on 16 vCPUs (AMD EPYC).", "r²SCAN+rVV10 potentials and edges of a bulk crystal in our DFT code (14 atoms): 9 s on 16 vCPUs (Intel Xeon).", "HSE06 band edges of a bulk crystal in our DFT code (14 atoms): 10 s on 16 vCPUs (AMD EPYC).", "r²SCAN+rVV10 relaxation of a slab in our DFT code, 5 runs (66 to 150 atoms): 86 to 545 s each on 16 vCPUs (Intel Xeon).", "r²SCAN+rVV10 single point of a slab in our DFT code, 2 runs (150 atoms): 555 to 1,118 s each on 60 vCPUs (AMD EPYC, Intel Xeon).", "r²SCAN+rVV10 single point of a slab in our DFT code, 3 runs (66 to 84 atoms): 184 to 388 s each on 16 vCPUs (Intel Xeon)."]}